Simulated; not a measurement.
{"material": "amorphous Y₄₅Si₄₃Mg₁₂ oxide", "family": "silicate, aluminate and oxynitride glasses", "design": {"Al": 0, "Mg": 12, "Sr": 0, "La": 0, "Y": 45, "Sc": 0, "Ta": 0, "Ti": 0, "nitrogen": 0}, "nominal_atomic_percent": {"Y": 16.95, "Si": 16.2, "Mg": 4.52, "O": 62.34}, "method": "One small cell of this glass, which a learned potential quenched from the melt. r²SCAN in the DFT code relaxed the atoms without spin, in a cell whose volume the potential had set, and HSE06 was run on the result. A gap lies between a cell's highest filled and lowest empty levels at Γ, so tail and defect states count. The formation energy is from the elements' crystals and O₂ and N₂ molecules, with no correction. The quench is many orders of magnitude faster than any real melt's, and the glass has no hydrogen or pores, so a deposited film may be denser or lighter. This composition may crystallise or unmix when it is really melted.", "check_against_measurements": "None of these values has been checked against measurements.", "atoms_in_the_cell": {"Mg": 3, "O": 50, "Si": 13, "Y": 14}, "shows_crystalline_order": false, "formation_energy_ev_per_atom": -3.352, "r2scan_gap_ev": 4.432, "hse06_gap_ev": 5.473, "relaxation": {"converged": true, "steps": 7, "energy_change_ev": -0.11, "largest_force_left_ev_per_angstrom": 0.046}, "structure_from_the_learned_potential": {"cubic_cell_side_angstrom": 10.209, "positions_angstrom": {"Mg": [[7.801, 3.705, 2.812], [9.472, 0.432, 4.755], [1.499, 6.623, 9.108]], "O": [[3.979, 9.783, 3.816], [2.755, 1.966, 5.294], [8.817, 5.378, 2.281], [9.667, 0.748, 9.231], [3.364, 1.348, 1.822], [3.522, 3.731, 7.184], [7.702, 8.61, 8.497], [2.234, 9.569, 6.97], [5.912, 5.865, 3.715], [4.909, 1.59, 6.459], [4.447, 9.137, 1.321], [5.841, 0.782, 2.405], [4.324, 9.01, 8.437], [3.502, 5.237, 2.977], [0.951, 3.193, 8.207], [0.048, 6.455, 4.748], [6.645, 10.072, 6.606], [3.092, 5.511, 9.514], [4.386, 7.52, 5.372], [9.747, 8.157, 2.269], [1.369, 4.106, 4.581], [2.099, 7.723, 2.828], [8.203, 7.126, 0.21], [2.211, 6.367, 6.934], [4.646, 3.836, 4.888], [0.487, 5.921, 0.6], [4.935, 3.941, 10.033], [5.802, 3.571, 2.518], [2.655, 0.917, 8.91], [8.209, 0.473, 3.417], [8.834, 4.301, 7.137], [6.457, 4.917, 6.712], [1.124, 10.065, 1.688], [9.318, 9.717, 6.574], [1.669, 8.6, 9.332], [6.451, 1.63, 8.726], [5.536, 6.332, 8.751], [7.347, 2.357, 6.248], [7.446, 9.732, 0.916], [0.175, 1.967, 5.588], [1.121, 1.906, 3.178], [0.744, 9.409, 4.351], [6.68, 8.464, 3.136], [8.048, 4.358, 4.614], [7.751, 7.631, 6.09], [1.333, 2.502, 0.703], [8.478, 4.744, 9.845], [10.038, 6.701, 7.868], [5.06, 6.551, 0.964], [8.161, 2.575, 1.281]], "Si": [[1.72, 1.39, 1.786], [4.668, 5.564, 9.961], [7.159, 9.905, 2.53], [7.88, 9.003, 6.942], [4.33, 0.134, 2.365], [9.057, 5.832, 0.718], [4.941, 4.584, 3.418], [7.627, 3.97, 6.106], [0.894, 8.831, 2.845], [3.971, 2.837, 5.939], [2.787, 9.518, 8.593], [1.352, 2.513, 4.629], [6.417, 1.428, 7.159]], "Y": [[1.173, 5.72, 2.952], [0.656, 4.815, 6.615], [4.423, 7.454, 3.036], [2.853, 3.166, 9.302], [9.55, 2.808, 9.902], [4.405, 5.9, 6.763], [0.746, 7.934, 6.192], [5.915, 8.334, 10.023], [0.71, 1.051, 7.545], [7.982, 6.73, 3.994], [4.284, 9.513, 5.957], [6.194, 2.302, 0.66], [7.894, 6.149, 8.145], [9.421, 9.058, 0.112]]}}, "structure_relaxed_by_dft": {"cubic_cell_side_angstrom": 10.209, "positions_angstrom": {"Mg": [[7.79, 3.711, 2.814], [9.493, 0.423, 4.759], [1.482, 6.627, 9.116]], "O": [[3.934, 9.769, 3.798], [2.732, 1.943, 5.338], [8.83, 5.387, 2.289], [9.66, 0.81, 9.216], [3.427, 1.381, 1.824], [3.521, 3.764, 7.146], [7.714, 8.621, 8.499], [2.232, 9.551, 6.956], [5.884, 5.858, 3.731], [4.891, 1.599, 6.495], [4.447, 9.159, 1.31], [5.863, 0.776, 2.466], [4.291, 8.967, 8.437], [3.501, 5.234, 2.952], [0.959, 3.207, 8.223], [0.019, 6.446, 4.736], [6.631, 10.07, 6.61], [3.115, 5.513, 9.463], [4.382, 7.539, 5.404], [9.792, 8.179, 2.187], [1.391, 4.109, 4.584], [2.099, 7.702, 2.836], [8.22, 7.132, 0.206], [2.177, 6.377, 6.939], [4.641, 3.75, 4.813], [0.491, 5.903, 0.61], [4.948, 3.94, 10.041], [5.806, 3.597, 2.463], [2.662, 0.909, 8.884], [8.241, 0.389, 3.425], [8.805, 4.34, 7.134], [6.413, 4.923, 6.691], [1.214, 10.076, 1.688], [9.32, 9.73, 6.584], [1.611, 8.622, 9.311], [6.394, 1.592, 8.749], [5.556, 6.334, 8.775], [7.353, 2.359, 6.297], [7.429, 9.752, 0.92], [0.164, 1.984, 5.572], [1.151, 1.91, 3.18], [0.727, 9.389, 4.322], [6.657, 8.432, 3.114], [8.027, 4.327, 4.618], [7.778, 7.652, 6.085], [1.391, 2.516, 0.71], [8.5, 4.749, 9.855], [10.032, 6.693, 7.867], [5.036, 6.555, 0.976], [8.158, 2.562, 1.297]], "Si": [[1.783, 1.397, 1.792], [4.674, 5.556, 9.974], [7.165, 9.873, 2.541], [7.885, 9.014, 6.945], [4.358, 0.145, 2.376], [9.06, 5.842, 0.728], [4.934, 4.576, 3.394], [7.594, 3.978, 6.121], [0.917, 8.834, 2.816], [3.967, 2.83, 5.927], [2.765, 9.503, 8.583], [1.362, 2.518, 4.635], [6.394, 1.418, 7.18]], "Y": [[1.156, 5.72, 2.936], [0.637, 4.82, 6.599], [4.418, 7.454, 3.054], [2.897, 3.158, 9.263], [9.604, 2.842, 9.945], [4.353, 5.935, 6.846], [0.734, 7.922, 6.18], [5.908, 8.328, 10.037], [0.72, 1.069, 7.545], [7.963, 6.707, 4.016], [4.269, 9.527, 5.943], [6.201, 2.27, 0.676], [7.9, 6.146, 8.163], [9.412, 9.084, 0.082]]}}, "run_times": ["a learned potential's quench at 7 K/ps in LAMMPS, 4 melts to a run, 4 runs (401 atoms): 2,889 to 3,642 s each on 4 vCPUs (AMD EPYC, Intel Xeon).", "a learned potential's quench of 6 small cells in LAMMPS (82 atoms): 211 s on 4 vCPUs (AMD EPYC).", "r²SCAN relaxation, 6 runs (80 to 83 atoms): 26 to 67 s each on 16 vCPUs (AMD EPYC, Intel Xeon).", "r²SCAN single point, 6 runs (80 to 83 atoms): 6 to 21 s each on 16 vCPUs (AMD EPYC, Intel Xeon).", "HSE06 single point, 6 runs (80 to 83 atoms): 11 to 48 s each on 16 vCPUs (AMD EPYC, Intel Xeon)."]}